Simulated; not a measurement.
{"formula": "RaMnS3", "space_group": "P6_3/mmc", "property": "band gap", "method": {"name": "HSE06, without phonons or spin–orbit coupling, but for the values that name the coupling", "program": "dft", "known_error": "In our tests on 44 magnetic insulators of 3d metals, HSE06 missed the measured gap, mostly an edge of absorption, by 0.7 eV on average, and was usually too wide."}, "notes": ["Whether the gap is direct is judged in the zone of the magnetic cell, which is twice as large as the crystal's primitive cell and folds its bands.", "HSE06 can hold up moments and open a false gap in a compound that is really a metal, as many with one d electron or a mixed valence are.", "That is with the moments along c, and is only an estimate, since a magnet's band edges may be other states in the two methods.", "The remaining notes are on the crystal's structure and ground state.", "Nearly all the compounds of Ra from which the hull is built are copies of like elements' compounds, so a missing competing phase is likelier than usual.", "r²SCAN can choose the wrong magnetic order, or give one to a crystal that really has none."], "structure": {"cell": {"a": 6.83, "c": 5.768}, "sites": [["Ra", "2c", "1/3", "2/3", 0.25], ["Mn", "2a", 0, 0, 0], ["S", "6h", 0.8433, 0.6866, 0.25]], "relaxed_in": "r²SCAN", "starting_structure": "a guess, made by putting other elements into another crystal's structure, with its cell estimated from like compounds, by learned potentials and a fit to DFT's volumes"}, "values": {"band_gap_eV": 0.78, "gap_type": "direct", "least_direct_gap_eV": 0.78, "band_gap_with_spin_orbit_eV": 0.78}, "ground_state": {"method": "r²SCAN", "program": "dft", "energy_above_hull_meV_per_atom": 0, "band_gap_eV": 0.37, "band_gap_with_spin_orbit_eV": 0.38, "magnetic_order": "antiferromagnetic"}, "notes_on_the_results": {"notes": ["Spin–orbit coupling doesn't change the gap in r²SCAN on this structure, and so is taken not to change HSE06's."]}, "run_times": {"this_property": ["HSE06 single point with band energies, 2 runs (20 atoms, 8 k-points, bands at 4 k-points, spin-polarised): 24 to 33 s each on 32 vCPUs (AMD EPYC).", "PBEsol+U single point, 6 runs (20 atoms, 8 k-points, spin-polarised): 16 to 34 s each on 4 vCPUs (Intel Xeon), summing to 2.3 min.", "PBEsol+U search for the lowest filling of the orbitals (20 atoms, 8 k-points, spin-polarised, light settings): 16 s on 4 vCPUs (Intel Xeon).", "Together these used 41 vCPU-minutes."]}}